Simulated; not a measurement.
{"property": "nucleation of a metal on a surface: a small cluster, flat against heaped", "metal": "Bi", "atoms": 4, "substrate": "Ti(0001)", "series": ["Bi clusters on Ti(0001), by the number of atoms", "Clusters of 4 atoms on Ti(0001), by the metal", "Clusters of 4 Bi atoms, by the substrate"], "slab": "The slab was cut from the bulk crystal, and its lowest 32 atoms are held. Its cell has 64 atoms.", "method": "Plane-wave PAW DFT, with a dipole correction, a 3×3 k-mesh and 0.15 eV of Gaussian smearing, from which the energies are extrapolated to none. PBEsol (cutoff 420 eV) chose the structures. r²SCAN+rVV10 (450 eV) and RPBE (420 eV) relaxed those again wherever they give a value, with no wider search. Each of these has its own lattice constant, with r²SCAN+rVV10's c/a. In the DFT code each final energy had a search for lower electronic states with collinear spins, which doesn't try every magnetic order. There is no spin–orbit, zero-point or thermal term, and no vibrations were calculated. The free atom is in each method's lowest state, which needn't be the real atom's.", "search": "The learned potentials PET-MAD-S v1.6.0 and PET-OMat-S v1.0.0 (with D3) relaxed 200 random, grown and altered starts, and any that split or came within 4.3 Å of its periodic image was dropped. PBEsol at 420 eV on a 2×2 k-mesh shifted off Γ began to relax 12 of their low structures, and went on with 7, of which 2 had the full settings. A potential also chose some of the relaxations' steps, but every structure here ends on DFT's own forces (at most 0.06 eV/Å, or 0.08 in the other relaxed methods).", "definitions": "A cluster is heaped if an atom sits on top of others, or stands over 1.2 Å above one and clearly further from the slab, so an upright one counts. Any other is called flat, and can be tilted, puckered or even three-dimensional. Either may be a saddle. One under which a bond of the slab has parted counts apart, as reacted. Reactions, alloying and defects weren't searched for. But for their difference, the energies are of the lower of flat and heaped, and a positive binding is a gain.", "known_errors": "This method missed our own marks against measurements. In r²SCAN+rVV10, dimers' binding on metals had a median error of 47% (0.09 eV; always guessing the measured median gives 34%), too strong in 6 of 14, with the right sign in 10 of 11 changes over 0.1 eV. Lone atoms' binding, nearly all on metals, had a median error of 26% (0.53 eV; always guessing the measured median gives 15%), too strong in 21 of 26, with the right sign in 48 of 62 changes over 0.1 eV. Whether the flat cluster of six is the lower gave the observed wetting in 50 of 59 pairs, and wrongly said 'wets' in 9 and 'does not wet' in 0, while guessing that metals alone are wetted gets 50. No nitride, silica or passivated face was among these. A search of twice the effort from another seed, on 25 random pairs of this sort, ended over 0.1 eV lower for 8 of 129 structures and as much higher for 1 (by at most 1.2 eV, or 11% of that one's binding against free atoms). It found 6 forms that the first hadn't, and missed 3. With a denser mesh (and a metal one layer thicker) or a wider sheet, the binding per atom of 12 clusters of four against free atoms moved by at most 0.09 eV (2%). Heaped less flat moved by at most 0.11 eV (10% of its mean size), but for one case whose new search missed the lowest heap, by 2.0 eV.", "doubts": ["Some of these results are doubtful; see the notes after them."], "energies_eV": {"binding per atom, against lone adatoms": {"PBEsol": 0.05, "r²SCAN+rVV10": 0.02, "RPBE": 0.0}, "binding of the last atom, against a lone adatom": {"PBEsol": -0.04, "RPBE": -0.1}, "binding per atom, against free atoms": {"PBEsol": 4.53, "r²SCAN+rVV10": 4.11, "RPBE": 3.6}, "binding against two clusters, of 2 and 2 atoms": {"PBEsol": 0.01, "RPBE": -0.08}}, "agreement_on_the_sign": {"binding per atom, against lone adatoms": "too close to tell, as a value is within 0.04 eV of zero"}, "forms_not_found": {"heaped": "Of the heaped structures that PBEsol followed, 3 became flat."}, "structures_in_PBEsol": {"surface_cell_ang": [[11.6, 0.0], [5.8, 10.05]], "flat": {"shape": "planar", "raised_atoms": 0, "distances_between_neighbours_ang": [3.34, 3.37, 3.38, 3.6], "each_atom's_nearest_in_the_slab_ang": ["Ti 2.82, Ti 2.97", "Ti 2.68", "Ti 2.72, Ti 3.04", "Ti 2.73, Ti 3.06"], "heights_over_the_clean_slab's_highest_atom_but_H_ang": [2.44, 2.21, 2.28, 2.26], "largest_move_of_a_slab_atom_but_H_ang": 0.37, "atoms'_Hirshfeld_moments_muB": [0.0, 0.0, 0.0, 0.0], "moment_of_the_cell_muB": 12.2, "work_function_eV": 4.35, "binding_within_the_cluster_lifted_off_and_frozen_eV": 4.48, "binding_of_that_frozen_cluster_to_the_slab_eV": 13.63, "distance_to_its_periodic_image_ang": 5.6, "atoms_from_its_middle_ang": ["Bi -0.59 0.04 0.14", "Bi -3.92 -0.16 -0.09", "Bi 2.27 -1.74 -0.02", "Bi 2.24 1.86 -0.04"], "nearest_slab_atoms_ang": ["Ti -4.84 0.08 -2.59", "Ti 2.66 -2.54 -2.59", "Ti 2.68 2.60 -2.62", "Ti -1.80 0.05 -2.41", "Ti 1.17 0.03 -2.24", "Ti -3.21 -2.45 -2.20", "Ti 3.93 0.08 -2.08", "Ti -0.19 -2.39 -2.05", "Ti -0.26 2.43 -2.08", "Ti -3.24 2.37 -2.13"]}}, "lone_adatom": {"binding_against_the_free_atom_eV": {"PBEsol": 4.48, "r²SCAN+rVV10": 4.09, "RPBE": 3.6}, "in_PBEsol": {"each_atom's_nearest_in_the_slab_ang": ["Ti 2.81, Ti 2.81, Ti 3.02"], "heights_over_the_clean_slab's_highest_atom_but_H_ang": [2.13], "largest_move_of_a_slab_atom_but_H_ang": 0.24, "atoms'_Hirshfeld_moments_muB": [0.0], "moment_of_the_cell_muB": 15.3, "work_function_eV": 4.48}}, "free_atom's_unpaired_electrons": {"PBEsol": 3.0, "r²SCAN+rVV10": 3.0, "RPBE": 3.0}, "clean_slab_in_PBEsol": {"work_function_eV": 4.47}, "other_runs": "Those of the lone adatom, the clean slab and the other references are in this pair's record of two atoms, and each smaller cluster's in its own.", "notes_on_the_results": {"doubts": ["The program questioned the state or energy of the lone adatom in PBEsol (unconfirmed_state), the flat cluster of 3 in PBEsol (unconfirmed_state), the flat cluster in PBEsol (unconfirmed_state) and the clean slab in PBEsol (unconfirmed_state).", "The clean slab is magnetic in PBEsol, r²SCAN+rVV10 and RPBE, which may be an artefact, and the energies there include whatever of that magnetism the metal quenches."]}, "run_times": ["search for a cluster's structures on the learned potential PET-MAD-S v1.6.0 (68 atoms): 554 s on 8 vCPUs (AMD EPYC).", "search for a cluster's structures on the learned potential PET-OMat-S v1.0.0 (68 atoms): 438 s on 8 vCPUs (AMD EPYC).", "PBEsol points of a first look at a cluster (first steps chosen on PET-MAD-S v1.6.0, corrected to them), in the DFT code, 5 runs (68 atoms): 251 to 571 s each on 8 vCPUs (AMD EPYC, AMD EPYC 9755).", "PBEsol points of a first look at a cluster (first steps chosen on PET-OMat-S v1.0.0, corrected to them), in the DFT code, 7 runs (68 atoms): 181 to 802 s each on 8 vCPUs (AMD EPYC, AMD EPYC 9755, Intel Xeon).", "PBEsol points that relax a cluster (first steps chosen on PET-MAD-S v1.6.0, corrected to them), in the DFT code, 2 runs (68 atoms): 302 to 1,246 s each on 8 vCPUs (AMD EPYC 9755).", "PBEsol points that relax a cluster (first steps chosen on PET-OMat-S v1.0.0, corrected to them), in the DFT code, 2 runs (68 atoms): 1,363 to 1,704 s each on 8 vCPUs (AMD EPYC 9755, Intel Xeon).", "PBEsol points that relax a cluster, with the search for lower states (first steps chosen on PET-MAD-S v1.6.0, corrected to them), in the DFT code (68 atoms): 1,781 s on 16 vCPUs (AMD EPYC).", "PBEsol points that relax a cluster, with the search for lower states (first steps chosen on PET-OMat-S v1.0.0, corrected to them), in the DFT code (68 atoms): 2,430 s on 16 vCPUs (AMD EPYC).", "r²SCAN+rVV10 points that relax a cluster, with the search for lower states (first steps chosen on PET-MAD-S v1.6.0, corrected to them), in the DFT code (68 atoms): 702 s on 16 vCPUs (AMD EPYC).", "RPBE points that relax a cluster, with the search for lower states (first steps chosen on PET-MAD-S v1.6.0, corrected to them), in the DFT code (68 atoms): 706 s on 16 vCPUs (AMD EPYC).", "PBEsol single points of a cluster lifted off its slab, with the search for lower states, in the DFT code (4 atoms): 55 s on 8 vCPUs (Intel Xeon)."]}